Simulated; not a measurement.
{"material": "I-43m Ca₄Al₆O₁₃(100) on R-3m KLaS₂(10-14)", "family": "junctions of semiconductors and insulators", "design": {"substrate": "KLaS2", "film": "Ca4Al6O13", "fit": 1}, "method": "One abrupt interface between two stoichiometric slabs in vacuum, at 0 K, with the film strained to the substrate. Indices are on the axes of each space group's standard setting. Each crystal was relaxed beforehand in r²SCAN+rVV10 in VASP. The learned potential PET-MAD ranked its faces and endings, and with D3 chose the arrangement, and but for magnetic metals and some other magnets set the film's thinning and inner displacements and each slab's far face, which DFT holds as they are. r²SCAN+rVV10 in our DFT code (PAW, 480 eV, dipole correction) relaxed up to 6 Å on each side of the interface, and the same atoms of each slab alone, for up to three pairs of endings. The values are those of the pair with the highest work of separation less the cost of its two cuts, which is the potential's less what the bare slabs gain in DFT. Band edges are those of the unstrained bulk crystals in HSE06, plus any spin–orbit shift from r²SCAN in VASP, lined up by the atoms' potentials in each slab's middle, and followed to the interface along any field there.", "check_against_measurements": {"summary": "The valence offsets were compared with published measurements on 103 pairs, whatever face was measured, and the conduction offsets on 40, many of them derived from measured gaps. They were 0.91 and 0.93 eV off (root mean square). Half of the valence offsets were within 0.38 eV, but 19 missed by over 1 eV, and the worst by 3.9 eV. Sorted afterwards, those with a face that is said to be made neutral by a partly filled plane, or with a warning of a field, did no better than predicting no change, and those with a gap of over 6 eV were about 1.2 eV off. The work and the dipole are unchecked. About a fifth of the library was added after this comparison: most of its magnets, ordered alloys and semimetals, every crystal of over 24 atoms, and those with Pr, Nd or a noble gas.", "properties": {"valence offset": {"bar": "missed, with a mean error in a change of 0.92 eV, against a bar of 0.35 and 1.76 for predicting no change", "least_change_taken_as_resolved": "0.95 eV"}, "conduction offset": {"bar": "missed, with a mean error in a change of 0.70 eV, against a bar of 0.35 and 1.42 for predicting no change", "least_change_taken_as_resolved": "0.95 eV"}}}, "known_limit": "Our DFT code often warns that a k-mesh, which is shifted off Γ, lacks the crystal's symmetry. For 107 bulk crystals with that warning, the HSE06 gaps were within 0.1 eV of VASP's. Its effect on the slabs is untested.", "warnings": ["Nothing tests how far the two crystals would react in time, or whether this interface could be grown. Other faces, endings or oxygen contents can give very different values."], "caution": "Some of these results are doubtful; see the notes after them.", "substrate": {"formula": "KLaS2", "space_group": "R-3m", "lattice_lengths_A": [4.272, 4.272, 21.785], "face": "(10-14)", "cells_in_the_ending": 1, "outer_planes_before_relaxing": "KLaS, S at 0.3 Å", "on_the_relaxed_bare_face": "each element's outermost atom lies at a depth of 0.0 Å for S, 0.0 Å for K and 0.2 Å for La", "hse06_gap_eV": 3.45, "r2scan_rvv10_gap_without_spin_orbit_coupling_eV": 2.95, "spin_orbit_coupling_included": true, "bare_ionisation_energy_eV": 5.45, "bare_electron_affinity_eV": 2.0}, "film": {"formula": "Ca4Al6O13", "space_group": "I-43m", "lattice_lengths_A": [8.784, 8.784, 8.784], "face": "(100)", "cells_in_the_ending": 1, "outer_planes_before_relaxing": "CaO, Al at 1.0 Å, CaO₃ at 1.9 Å, O₂ at 2.4 Å (the cut goes through a plane of Ca₂O₄, and leaves it partly filled, with CaO)", "on_the_relaxed_bare_face": "each element's outermost atom lies at a depth of 0.0 Å for O, 0.2 Å for Ca and 0.6 Å for Al", "note": "The lattice lengths are the unstrained crystal's, and the bare levels the strained film's.", "hse06_gap_eV": 5.6, "r2scan_rvv10_gap_without_spin_orbit_coupling_eV": 4.43, "spin_orbit_coupling_included": false, "bare_ionisation_energy_eV": 6.2, "bare_electron_affinity_eV": 0.61}, "fit": "1 cell of Ca₄Al₆O₁₃(100) on 2 of KLaS₂(10-14), with [001] along [1-210], in 75.0 Å² and 163 atoms; the film is strained by −0.1% and −2.7% in the plane and +1.4% along its normal", "values": {"valence_offset_eV": -1.13, "conduction_offset_eV": 1.02, "work_of_separation_J_per_m2": 1.03, "shortest_distance_across_A": 2.28, "interface_dipole_eV": -0.38, "alignment": "straddling (type I), with the lower conduction edge in KLaS₂ and the higher valence edge in KLaS₂"}, "standard_errors": {}, "definitions": {"valence_offset_eV": "The film's valence edge less the substrate's.", "conduction_offset_eV": "The film's conduction edge less the substrate's.", "work_of_separation_J_per_m2": "The energy to part the interface into two relaxed slabs, with the film still strained.", "shortest_distance_across_A": "The shortest distance between an atom of the substrate and one of the film.", "interface_dipole_eV": "How far joining raises the film's levels against the substrate's, from where a common vacuum level puts them."}, "search": ["the learned potential PET-MAD, with D3's dispersion, relaxed 32 placings, and has a work of separation of 1.08 J/m² for this one", "KLaS₂ ends, before relaxing and in one cell of its face, in KLaS, S at 0.3 Å", "Ca₄Al₆O₁₃ ends, before relaxing and in one cell of its face, in CaO, Al at 1.0 Å, CaO₃ at 1.9 Å, O₂ at 2.4 Å (the cut goes through a plane of Ca₂O₄, and leaves it partly filled, with CaO)"], "other_endings": [], "bonding": "shortest distance across 2.28 Å (O–La, the film's atom first); contacts within 1.17 times their covalent radii and 0.7 Å of both atoms' shortest: O–La 2.7 per nm² at 2.28–2.48 Å, Al–S 1.3 per nm² at 2.32 Å, O–K 2.7 per nm² at 2.68–3.14 Å, Ca–S 4.0 per nm² at 2.89–3.14 Å, Ca–K 2.7 per nm² at 3.25–3.59 Å", "structure": {"cell_A": [[8.544, 0.0, 0.0], [0.0, 8.779, 0.0], [0.0, 0.0, 53.76]], "symbols": "S K La S S K La S S K La S S K La S S K La S S K La S S K La S S K La S S K La S S K La S S K La S S K La S O Ca Al Ca O O O O O Al Al Al Al O O O O O O O Ca Ca Al Al Ca Ca O O O O O O Al Al Al Al O O O O O O O Ca Ca Al Al Ca Ca O O O O O O Al Al Al Al O O O O O O O Ca Ca Al Al Ca Ca O O O O O O Al Al Al Al O O O O O O O Ca Ca Al Al Ca Ca O O O O O O Al Al Al Al O O O O O O Ca Al Ca O", "substrate_atoms": 48, "positions_from_the_learned_potential_A": [[0.0, 0.87, 6.88], [2.14, 7.2, 6.94], [2.14, 2.69, 7.13], [8.54, 4.71, 7.16], [2.13, 2.88, 9.92], [8.54, 0.46, 10.04], [8.54, 4.88, 10.02], [2.13, 6.84, 10.18], [0.0, 4.97, 12.94], [2.14, 2.54, 13.09], [2.14, 6.93, 13.09], [0.0, 0.12, 13.25], [2.14, 7.05, 16.0], [0.0, 4.62, 16.15], [0.0, 0.23, 16.15], [2.14, 2.2, 16.31], [8.54, 0.3, 19.06], [2.24, 6.69, 19.14], [2.15, 2.3, 19.24], [8.53, 4.28, 19.14], [1.98, 2.46, 22.09], [0.04, 8.68, 22.18], [8.44, 4.74, 21.92], [2.3, 6.35, 22.26], [4.27, 0.87, 6.88], [6.41, 7.2, 6.94], [6.41, 2.69, 7.13], [4.27, 4.71, 7.16], [6.41, 2.88, 9.92], [4.27, 0.46, 10.04], [4.27, 4.88, 10.02], [6.4, 6.84, 10.18], [4.27, 4.97, 12.94], [6.41, 2.54, 13.09], [6.41, 6.93, 13.09], [4.27, 0.12, 13.25], [6.41, 7.05, 16.0], [4.27, 4.62, 16.15], [4.27, 0.23, 16.15], [6.41, 2.2, 16.31], [4.27, 0.35, 19.06], [6.3, 6.72, 19.23], [6.4, 2.28, 19.22], [4.3, 4.23, 19.51], [6.54, 2.48, 22.21], [4.21, 0.02, 22.94], [4.3, 4.29, 22.51], [6.32, 6.44, 22.55], [0.44, 6.29, 46.88], [0.2, 8.5, 46.72], [1.96, 5.78, 46.31], [8.12, 4.08, 45.66], [8.1, 1.71, 45.67], [1.86, 4.18, 45.73], [3.25, 6.75, 45.85], [1.53, 8.72, 45.08], [4.17, 2.52, 45.2], [2.82, 3.4, 44.49], [4.86, 1.36, 44.21], [2.85, 7.74, 44.47], [0.59, 1.22, 44.32], [7.42, 5.19, 43.98], [4.17, 8.65, 43.77], [1.68, 2.38, 43.6], [8.26, 0.39, 43.05], [5.86, 1.96, 42.98], [2.13, 6.87, 43.11], [3.54, 4.4, 43.24], [5.78, 4.25, 42.91], [8.41, 6.87, 42.93], [2.82, 5.57, 42.16], [7.08, 1.14, 42.02], [4.08, 8.56, 41.37], [1.53, 2.5, 41.31], [4.02, 6.35, 41.14], [1.68, 4.74, 41.12], [6.29, 8.68, 41.1], [7.88, 2.35, 41.07], [5.87, 4.33, 40.68], [8.32, 6.74, 40.68], [7.14, 7.75, 39.87], [0.7, 5.49, 39.88], [7.05, 3.32, 39.87], [4.95, 5.58, 39.88], [2.83, 1.14, 39.88], [8.27, 4.27, 39.08], [5.92, 6.79, 39.07], [4.07, 4.78, 38.6], [1.58, 6.29, 38.6], [6.27, 2.31, 38.67], [7.92, 8.76, 38.68], [1.59, 8.53, 38.49], [4.05, 2.54, 38.48], [7.1, 1.14, 37.66], [2.83, 5.53, 37.64], [8.41, 4.22, 36.82], [5.78, 6.84, 36.81], [8.24, 1.99, 36.64], [5.96, 0.3, 36.64], [2.09, 4.26, 36.7], [3.56, 6.8, 36.69], [1.6, 8.72, 36.23], [4.05, 2.35, 36.23], [2.87, 3.36, 35.42], [4.97, 1.1, 35.43], [2.78, 7.71, 35.42], [0.68, 1.19, 35.43], [7.1, 5.53, 35.43], [4.0, 8.66, 34.62], [1.65, 2.4, 34.62], [8.34, 0.39, 34.15], [5.85, 1.9, 34.15], [2.0, 6.7, 34.22], [3.65, 4.37, 34.22], [5.86, 4.14, 34.04], [8.33, 6.93, 34.03], [2.82, 5.53, 33.21], [7.1, 1.14, 33.19], [4.14, 8.61, 32.37], [1.51, 2.45, 32.36], [3.97, 6.38, 32.18], [1.69, 4.69, 32.18], [6.36, 8.65, 32.24], [7.83, 2.41, 32.24], [5.87, 4.33, 31.78], [8.32, 6.74, 31.78], [7.14, 7.75, 30.97], [0.7, 5.49, 30.98], [7.05, 3.32, 30.97], [4.95, 5.58, 30.98], [2.83, 1.14, 30.97], [8.27, 4.27, 30.17], [5.92, 6.79, 30.17], [4.08, 4.78, 29.67], [1.61, 6.23, 29.66], [6.2, 2.33, 29.79], [7.91, 8.76, 29.77], [1.58, 8.5, 29.63], [4.01, 2.56, 29.42], [7.05, 1.16, 28.81], [2.85, 5.51, 28.67], [8.49, 4.22, 27.9], [5.77, 6.8, 27.99], [8.19, 1.93, 27.76], [5.8, 0.34, 27.86], [2.24, 4.22, 27.67], [3.56, 6.73, 27.66], [1.84, 0.08, 27.42], [4.26, 2.52, 26.9], [2.88, 3.4, 26.25], [4.79, 0.93, 26.63], [2.77, 7.71, 26.46], [0.66, 1.08, 26.6], [7.33, 5.8, 26.93], [4.07, 8.58, 25.59], [1.56, 2.37, 25.79], [8.24, 0.43, 25.26], [1.71, 6.83, 25.41], [3.25, 4.39, 24.77], [7.93, 6.88, 25.22], [1.93, 5.49, 24.38], [0.08, 2.42, 24.23], [0.36, 4.74, 24.16]], "relaxed_positions_A": [[0.0, 0.87, 6.88], [2.14, 7.2, 6.94], [2.14, 2.69, 7.13], [8.54, 4.71, 7.16], [2.13, 2.88, 9.92], [8.54, 0.46, 10.04], [8.54, 4.88, 10.02], [2.13, 6.84, 10.18], [0.0, 4.97, 12.94], [2.14, 2.54, 13.09], [2.14, 6.93, 13.09], [0.0, 0.12, 13.25], [2.14, 7.05, 16.0], [0.0, 4.62, 16.15], [0.0, 0.23, 16.15], [2.14, 2.2, 16.31], [8.54, 0.31, 19.07], [2.23, 6.69, 19.14], [2.15, 2.3, 19.24], [8.53, 4.27, 19.14], [1.97, 2.47, 22.1], [0.02, 8.71, 22.19], [8.45, 4.74, 21.93], [2.29, 6.37, 22.28], [4.27, 0.87, 6.88], [6.41, 7.2, 6.94], [6.41, 2.69, 7.13], [4.27, 4.71, 7.16], [6.41, 2.88, 9.92], [4.27, 0.46, 10.04], [4.27, 4.88, 10.02], [6.4, 6.84, 10.18], [4.27, 4.97, 12.94], [6.41, 2.54, 13.09], [6.41, 6.93, 13.09], [4.27, 0.12, 13.25], [6.41, 7.05, 16.0], [4.27, 4.62, 16.15], [4.27, 0.23, 16.15], [6.41, 2.2, 16.31], [4.27, 0.36, 19.07], [6.3, 6.72, 19.23], [6.4, 2.28, 19.22], [4.3, 4.22, 19.54], [6.53, 2.49, 22.22], [4.21, 0.03, 22.94], [4.31, 4.31, 22.53], [6.32, 6.45, 22.56], [0.44, 6.29, 46.88], [0.21, 8.5, 46.73], [1.96, 5.78, 46.31], [8.12, 4.08, 45.66], [8.11, 1.7, 45.67], [1.87, 4.18, 45.73], [3.26, 6.75, 45.85], [1.54, 8.72, 45.08], [4.17, 2.52, 45.2], [2.83, 3.39, 44.49], [4.87, 1.36, 44.21], [2.86, 7.73, 44.48], [0.59, 1.22, 44.32], [7.42, 5.19, 43.98], [4.18, 8.65, 43.77], [1.69, 2.37, 43.6], [8.27, 0.39, 43.05], [5.86, 1.96, 42.98], [2.14, 6.87, 43.11], [3.54, 4.4, 43.24], [5.78, 4.25, 42.92], [8.41, 6.87, 42.93], [2.83, 5.56, 42.16], [7.09, 1.14, 42.03], [4.09, 8.56, 41.37], [1.54, 2.5, 41.32], [4.02, 6.34, 41.14], [1.68, 4.73, 41.12], [6.3, 8.67, 41.1], [7.88, 2.35, 41.07], [5.88, 4.32, 40.69], [8.33, 6.74, 40.68], [7.15, 7.74, 39.87], [0.7, 5.49, 39.88], [7.06, 3.32, 39.88], [4.96, 5.57, 39.88], [2.83, 1.14, 39.88], [8.28, 4.27, 39.08], [5.93, 6.79, 39.08], [4.08, 4.78, 38.6], [1.59, 6.28, 38.6], [6.28, 2.31, 38.68], [7.93, 8.76, 38.68], [1.6, 8.52, 38.49], [4.06, 2.54, 38.49], [7.1, 1.14, 37.66], [2.83, 5.53, 37.64], [8.42, 4.22, 36.82], [5.79, 6.84, 36.82], [8.24, 1.99, 36.64], [5.96, 0.3, 36.64], [2.1, 4.26, 36.7], [3.56, 6.79, 36.69], [1.61, 8.71, 36.23], [4.06, 2.35, 36.23], [2.88, 3.35, 35.42], [4.98, 1.1, 35.43], [2.78, 7.71, 35.42], [0.69, 1.18, 35.43], [7.1, 5.53, 35.43], [4.01, 8.66, 34.63], [1.66, 2.4, 34.62], [8.35, 0.39, 34.15], [5.86, 1.89, 34.15], [2.0, 6.7, 34.22], [3.66, 4.37, 34.23], [5.87, 4.13, 34.04], [8.33, 6.93, 34.03], [2.83, 5.53, 33.21], [7.1, 1.14, 33.19], [4.15, 8.61, 32.37], [1.51, 2.45, 32.36], [3.97, 6.38, 32.19], [1.69, 4.69, 32.18], [6.37, 8.65, 32.25], [7.84, 2.4, 32.24], [5.88, 4.32, 31.78], [8.33, 6.74, 31.78], [7.15, 7.74, 30.97], [0.7, 5.49, 30.98], [7.06, 3.32, 30.97], [4.96, 5.57, 30.98], [2.83, 1.14, 30.98], [8.28, 4.27, 30.17], [5.93, 6.79, 30.17], [4.09, 4.78, 29.68], [1.61, 6.23, 29.66], [6.21, 2.32, 29.8], [7.91, 8.76, 29.77], [1.59, 8.49, 29.63], [4.01, 2.55, 29.42], [7.05, 1.16, 28.81], [2.86, 5.51, 28.68], [8.49, 4.23, 27.9], [5.78, 6.79, 27.99], [8.2, 1.94, 27.76], [5.81, 0.33, 27.86], [2.25, 4.22, 27.67], [3.56, 6.74, 27.68], [1.83, 0.08, 27.42], [4.27, 2.51, 26.89], [2.88, 3.39, 26.25], [4.8, 0.92, 26.63], [2.77, 7.71, 26.46], [0.66, 1.08, 26.6], [7.34, 5.8, 26.93], [4.07, 8.58, 25.6], [1.56, 2.38, 25.8], [8.24, 0.44, 25.27], [1.71, 6.82, 25.43], [3.25, 4.39, 24.77], [7.93, 6.88, 25.21], [1.93, 5.49, 24.39], [0.04, 2.43, 24.25], [0.35, 4.75, 24.16]], "largest_force_eV_per_A": 0.028}, "notes_on_the_results": {"warnings": ["Ca₄Al₆O₁₃'s bare levels, and so the dipole, are those of its partly filled plane, and may be far from a real surface's. So may the line-up, where the crystals hardly bond.", "The joined cell has rearranged, moving an atom of Ca in Ca₄Al₆O₁₃ by 1.7 Å, and another search could end elsewhere.", "Alone, the slab of Ca₄Al₆O₁₃ has rearranged, moving an atom of Ca by 1.7 Å, much as in the joined cell. Its bare levels are that slab's, and the work is measured against it."]}, "run_times": ["structure search with the learned potential PET-MAD and D3 (163 atoms): 409 s on 16 vCPUs (Intel Xeon).", "r²SCAN+rVV10 potentials and edges of a bulk crystal in our DFT code, 2 runs (4 to 23 atoms): 7 to 21 s each on 16 vCPUs (AMD EPYC, Intel Xeon).", "HSE06 band edges of a bulk crystal in our DFT code, 2 runs (4 to 23 atoms): 8 to 90 s each on 16 vCPUs (AMD EPYC).", "r²SCAN+rVV10 relaxation of a slab in our DFT code, 3 runs (48 to 163 atoms): 42 to 217 s each on 16 vCPUs (AMD EPYC, Intel Xeon).", "r²SCAN+rVV10 single point of a slab in our DFT code, 3 runs (48 to 163 atoms): 31 to 265 s each on 16 vCPUs (AMD EPYC, Intel Xeon)."]}